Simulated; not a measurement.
{"what": "One H atom of 25 eV hits amorphous SiO₂ with 4.1 Si–CH₃ per nm², along the normal, as an ion from a plasma would", "aimed_at": "a point 0.1 Å from the highest Si atom", "series": "Other records change one of the energy, the projectile, the angle, the aim and the surface.", "method": "Born–Oppenheimer dynamics on r²SCAN forces from plane-wave PAW DFT in VASP, at a cutoff of 400 eV, with the PAW files O_GW_new, Si_GW, H_GW and C_GW_new, the Γ point, Gaussian smearing of 0.08 eV and no dipole correction. Our script moved the atoms by velocity Verlet, with a varying time step. The slab was relaxed in r²SCAN, to forces of 0.09 eV/Å, and starts at rest, with no thermal or zero-point motion. The H arrives as a neutral atom with 25 eV far from the surface, and stands for an ion that has been neutralised on its way in. It starts spin-polarised, and the total spin is free to change. The atoms at the slab's back are on weak springs, with friction and a mass of at least 16 daltons, so that they take up the shock as a deep solid would. Atoms over 6.8 Å to the side of the first contact have a weaker friction, which takes up what would have spread sideways, unless the projectile has touched them or they're off their sites. Spin-polarised states are tried as atoms come loose. They're also tried every 70 steps while a bond is broken. From 12 fs on, up to 32 more trials come every four steps while a recoil of B, C, N, O, S, Se, Mo or W that has been torn from its bonds has no moment, or has come back with a high spin (when a lower one is tried), and up to 20 of them every ten steps while a bond is broken and there's no spin. A torn recoil counts as loose. If a trial's state is lower, and the atom or group that gains the moment is loose, that gets the difference back as motion, having been pulled back by too high a state. Otherwise the difference is lost. Whatever comes clear of the slab is taken out of the cell, and its energy is corrected for the rest of its way by calculating it and the slab apart. The run ends 60 fs after the last atom had 1 eV or was on its way out, or at a limit of time or steps. It goes on for up to 510 fs after the hardest collision while a halogen, or a projectile heavier than He, is driven in and most of the energy is potential, since it may then rebound. If a bond has changed, an atom other than H is over 2 Å from its place, or the slab has gained or lost an atom, it's then relaxed with its back held, which is a sudden quench.", "surface": "The slab was cut from a glass that the learned potential PET-MAD-S 1.6 quenched from the melt, and that r²SCAN+rVV10 relaxed to zero stress. Its lower part is held, and the cut bonds there are capped with H or OH. That potential chose which silanols to condense, and annealed the top, and r²SCAN+rVV10 then chose among several forms. CH₃ took the place of every silanol's OH, and one Si bears two. This is one patch of 1.5 nm² of one glass, whose sites differ from each other and from other patches'. It has strained small rings, and hollows about 5 Å deep. Its CH₃ are crowded, so taking one off can also release strain. For this impact it was repeated sideways, to 2 times the area. The cell is Si₅₈C₁₂O₁₀₈H₄₈, over 290 Å², and 11.3 Å thick. Here only 38 atoms count as its back, and the rest are free.", "known_errors": "This is one trajectory, and no yield or mean. The first collision changes smoothly with the aim and the energy, but what leaves and what damage stays can change wholly with a shift of a few tenths of an Å, as a real surface's vibrations would bring. The surface is undamaged, where one under a plasma is soon disordered. The electrons stay in their ground state, so an ion's neutralisation energy and any heating of the electrons are left out. Along the part of its path that lies no more than 1 Å outside the slab, Lindhard and Scharff's formula puts the projectile's loss to them at 1.1 eV (5% of its energy), which is only a rough guide for so slow an atom, and ignores the slab's gap, which should lessen it. The usual cells' sizes and frictions were tested with the learned potential NEP89 and a ZBL repulsion, on 780 impacts of Ar at 25 to 75 eV on 13 surfaces, against cells of about 800 to 1,500 atoms, which for the amorphous ones were wider but no deeper. The projectile's fate was the same in 97%, and the energy that it kept differed by a mean 0.4% of the impact's. Where either cell lost an atom off its top, both lost as many in about 70%. The counts of broken bonds differed by 28% of their mean. This sort of impact hasn't been checked against measurements.", "depths": "Depths count down from the host's top, which is the highest atom of its own elements in the slab at rest, outside any loose molecule, and are negative above that. Bonds are judged by distance.", "first_atoms_near_the_line_of_flight_in_r²SCAN": [{"atom": "H", "depth_Å": -1.7, "off_the_line_by_Å": 1.28, "bonded_to": "1 C", "its_shortest_bond_Å": 1.1, "Bader_charge_e": 0.07}, {"atom": "C", "depth_Å": -0.78, "off_the_line_by_Å": 1.4, "bonded_to": "1 Si and 3 H", "its_shortest_bond_Å": 1.09, "Bader_charge_e": -0.89}, {"atom": "H", "depth_Å": -1.06, "off_the_line_by_Å": 1.84, "bonded_to": "1 C", "its_shortest_bond_Å": 1.1, "Bader_charge_e": 0.05}, {"atom": "Si", "depth_Å": 0.43, "off_the_line_by_Å": 0.1, "bonded_to": "1 C and 3 O", "its_shortest_bond_Å": 1.63, "Bader_charge_e": 3.09}], "outcome_in_r²SCAN": "The H is reflected, and keeps 22.07 eV (88.3% of its energy). Nothing else leaves within 82 fs. No bond is left broken or new.", "the_trajectory_in_r²SCAN": {"fs": 82, "steps": 139, "the_projectile's_greatest_depth_Å": -0.25, "its_closest_approaches_Å": {"C": 1.45, "H": 1.29, "O": 1.36, "Si": 0.71}, "what_came_clear": [{"what": "H", "through": "the top", "clear_after_fs": 12, "kinetic_energy_far_away_eV": 22.07, "degrees_from_the_normal": 24, "turned_by_degrees": 156, "cost_of_the_rest_of_its_way_when_taken_out_eV": 0.02}], "greatest_kinetic_energy_of_one_of_the_slab's_atoms_eV": {"O": {"in_the_trajectory": 1.08, "from_a_head-on_collision_of_two_free_atoms": 5.58}, "Si": {"in_the_trajectory": 2.59, "from_a_head-on_collision_of_two_free_atoms": 3.34}, "C": {"in_the_trajectory": 0.34, "from_a_head-on_collision_of_two_free_atoms": 7.14}, "H": {"in_the_trajectory": 0.09, "from_a_head-on_collision_of_two_free_atoms": 25.0}}, "where_the_energy_is_at_the_end_eV": {"the_motion_of_all_that_left": 22.07, "the_motion_of_all_that_stayed": 1.29, "potential_energy": 1.58, "taken_up_by_friction": 0.02, "lost_by_the_total's_error": 0.03}, "some_steps": {"columns": ["fs", "the projectile's depth, Å", "its kinetic energy, eV", "its nearest atom, Å", "the slab's kinetic energy, eV", "the potential energy, eV"], "rows": [[0.1, -4.23, 25.01, "H 2.84", 0.0, -0.01], [1.0, -3.6, 25.0, "H 2.30", 0.0, -0.01], [2.0, -2.98, 24.95, "H 1.81", 0.0, 0.04], [2.9, -2.35, 24.71, "H 1.44", 0.0, 0.27], [3.8, -1.72, 24.1, "H 1.29", 0.0, 0.88], [4.7, -1.09, 23.26, "H 1.46", 0.02, 1.69], [5.8, -0.42, 12.4, "Si 0.87", 0.1, 12.42], [6.4, -0.25, 0.82, "Si 0.71", 0.82, 23.45], [7.5, -0.6, 17.67, "Si 1.15", 2.6, 4.63], [8.5, -1.18, 21.06, "O 1.55", 2.65, 1.24], [10.5, -2.33, 22.07, "O 2.43", 2.22, 0.65], [11.5, -2.91, 22.09, "O 2.98", 1.94, 0.91], [52.4, null, null, null, 1.53, 1.37]]}}, "the_hardest_collision": {"about": "The step with the greatest force on the projectile, before anything had left. Its potential energy counts from the slab at rest and the projectile far away, and is a single point in each method on r²SCAN's structures.", "fs": 6.4, "depth_Å": -0.25, "nearest_atom": "Si", "distance_Å": 0.71, "r²SCAN_force_eV_per_Å": 93.9, "the_projectile's_kinetic_energy_eV": 0.82, "potential_energy_eV": {"r²SCAN": 23.45, "r²SCAN+rVV10": 23.43, "PBEsol": 23.27, "RPBE": 23.65}, "the_methods'_spread": "0.38 eV, which is 2% of the impact's energy"}, "starting_structure": {"about": "36 atoms at and beneath the first contact, relaxed in r²SCAN. All places are in Cartesian Å, with x and y from the aim, and z from the host's top. The line of flight crosses x = y = 0 at z = -0.43.", "cell": [[11.864, 12.041, 0.0], [-12.232, 12.041, 0.0], [0.0, 0.0, 25.3]], "r²SCAN_gap_on_these_k-points_eV": 6.16, "atoms": ["H -0.06 -1.28 1.70", "H -4.06 -0.67 1.36", "H 1.56 -0.99 1.06", "C 0.54 -1.29 0.78", "H 0.58 -2.31 0.40", "H -1.70 -2.71 0.37", "C -4.31 -0.54 0.30", "H -4.68 0.48 0.18", "O 0.73 1.33 0.00", "O -1.69 0.29 -0.42", "Si -0.09 -0.03 -0.43", "O 2.87 2.91 -0.53", "C -1.95 -2.43 -0.66", "H -3.12 3.70 -0.72", "H -4.33 2.42 -0.72", "Si -2.85 -0.83 -0.80", "Si 1.79 1.86 -1.09", "H -2.51 -3.22 -1.13", "H -1.03 -2.36 -1.23", "O -1.03 4.52 -1.58", "O 2.57 0.53 -1.67", "O 0.27 -0.42 -2.02", "O -0.70 -4.89 -2.05", "O 0.93 2.65 -2.21", "O -3.37 -0.74 -2.36", "Si 0.03 3.92 -2.67", "Si 1.76 -0.48 -2.69", "O 2.26 -2.04 -2.81", "Si -3.77 0.37 -3.44", "O -2.42 -3.54 -3.63", "O -2.43 1.27 -3.67", "Si 1.91 -3.33 -3.75", "O 0.29 -3.42 -3.87", "O -0.71 3.33 -3.98", "O 1.94 0.21 -4.17", "Si -2.20 2.77 -4.21"]}, "run_times": ["r²SCAN relaxation in VASP, 2 runs (226 atoms): 3,784 to 5,189 s each on 32 vCPUs (AMD EPYC).", "single points of a free atom or molecule in VASP, in several spin states (r²SCAN) (1 atoms): 30 s on 16 vCPUs (AMD EPYC).", "a leg of a r²SCAN trajectory in VASP, 4 runs (227 atoms): 4,884 to 8,565 s each on 32 vCPUs (Intel Xeon).", "single points in VASP (r²SCAN, r²SCAN+rVV10, PBEsol, RPBE), 2 runs (226 to 227 atoms): 1,049 to 1,294 s each on 32 vCPUs (AMD EPYC, Intel Xeon).", "single points of a free atom or molecule in VASP, in several spin states (r²SCAN, r²SCAN+rVV10, PBEsol, RPBE) (1 atoms): 65 s on 16 vCPUs (AMD EPYC).", "r²SCAN single point in VASP, with Bader's charges by critic2 (226 atoms): 591 s on 32 vCPUs (Intel Xeon)."]}